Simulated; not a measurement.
{"formula": "LaMn5P3", "space_group": "Cmcm", "property": "orbital make-up of the electronic states", "method": {"name": "r²SCAN, with Löwdin's projections of the states", "program": "our DFT code", "known_error": "In our tests on 61 crystals, our DFT code and VASP agreed within 0.05 eV on a centre and 1 point on a share nine times in ten, but another choice of orbitals often changes a share by 10 to 60% of itself, and typically moves a centre by 0.1 eV, or by 0.3 for an early metal's d and 0.7 for a metal's p."}, "notes": ["Our DFT code projects the states on free atoms' orbitals, made orthogonal by Löwdin's method, and our own script averages over energy, so counts and shares are approximate.", "A shell's centre is the mean energy of the middle 80% of its filled states, over all its element's atoms, and its marks are the means around their 10% and 90% points. Its count includes its share of the bonds, so a formally empty shell has one too.", "Energies are from the Fermi level, and states are counted down to −12 eV, or −17 for La 5d and P 3p. A shell may have gaps between its marks, so its centre is a mean and needn't be a level. Weight in a distant band can pull a mark far out, and the centre too.", "Densities of states are of both spins, and are converged to about 5%, except beside narrow peaks and in dips. Those at the Fermi level are averaged over about 0.1 eV, so beside a steep edge they take in its tail.", "The rest of the states lies in shells that aren't named, such as most elements' outer s, or in no orbital, as between the atoms. Most metals' empty p shells aren't projected on, so their neighbours' counts and shares take in part of that weight.", "The d shell of La is wide enough to take in part of the neighbours' states, so its weight in the filled states and at the Fermi level can be too high.", "The f shell of La is empty in the free atom, so its count is mixed in from other states, and its weight in the filled states and at the Fermi level depends much on the projection.", "The remaining notes are on the crystal's structure and ground state.", "A non-collinear magnetic order, of which none was calculated, may be lower.", "r²SCAN can give a metal moments that are too large, or that the real one lacks, and can choose the wrong order.", "r²SCAN's large moments on Mn made several metals' volumes over 5% too large in our tests."], "caution": "The crystal's structure or ground state is in some doubt; see the notes after the results.", "values": {"filled_shells": {"La 5d": {"electrons_per_atom": 2.3, "centre_eV": -3.09, "lower_mark_eV": null, "upper_mark_eV": -0.5}, "La 4f": {"electrons_per_atom": 0.2, "centre_eV": -1.99, "lower_mark_eV": -5.3, "upper_mark_eV": -0.2}, "Mn 3d": {"electrons_per_atom": 5.8, "centre_eV": -2.82, "lower_mark_eV": -5.1, "upper_mark_eV": -0.8}, "P 3p": {"electrons_per_atom": 4.0, "centre_eV": -4.59, "lower_mark_eV": -6.5, "upper_mark_eV": -1.7}}, "states_at_the_fermi_level_per_eV_per_atom": 0.41, "mean_states_per_eV_per_atom_in_ranges_from_the_fermi_level": {"−1.5 to 0 eV": 0.59, "−0.3 to 0 eV": 0.5, "0 to 0.3 eV": 0.41, "0 to 1.5 eV": 0.77}, "shares_at_the_fermi_level_percent": {"Mn 3d": 66, "La 5d": 12, "P 3p": 9, "La 4f": 2, "the rest": 11}, "states_at_the_fermi_level_per_eV_per_atom_of_its_element": {"La 5d": 0.45, "La 4f": 0.088, "Mn 3d": 0.49, "P 3p": 0.11}}, "structure": {"cell": {"a": 3.806, "b": 12.519, "c": 11.743}, "sites": [["La", "4c", 0, 0.167, 0.25], ["Mn", "4a", 0, 0, 0], ["Mn", "8f", 0, 0.1942, 0.5584], ["Mn", "8f", 0, 0.4445, 0.1431], ["P", "4c", 0, 0.8741, 0.25], ["P", "8f", 0, 0.3804, 0.5522]], "relaxed_in": "r²SCAN", "starting_structure": "a guess, made by putting other elements into another crystal's structure, and relaxing or resizing it with learned potentials"}, "ground_state": {"method": "r²SCAN", "program": "our DFT code", "energy_above_hull_meV_per_atom": 41, "magnetic_order": "antiferromagnetic", "kind_of_order_is_decided_in_this_method": false}, "notes_on_the_results": {"notes": ["Part of La 5d lies far down, among the s bands, which pull its lower mark down to −8.9 eV, so that isn't given as a value.", "Within 1.5 eV of the Fermi level the density of states, per eV and atom and averaged over about 0.1 eV, is highest (1.11) at +1.40 eV. Within 1.5 eV of the Fermi level it is lowest (0.34) at +0.10 eV.", "The remaining notes are on the crystal's structure and ground state.", "The magnetic order is undecided, since the lowest states are too close to rank with confidence.", "In its magnetic order, a distortion shifts atoms by up to 0.09 Å, which is averaged out in the structure that is given."]}, "run_times": {"this_property": ["Our DFT code, r²SCAN single point with density of states (18 atoms, 300 k-points, 1,944-point k-mesh for the density of states, spin-polarised): 11 min on 16 vCPUs (AMD EPYC)."]}}